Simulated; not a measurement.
{"formula": "CuPt2Te4", "space_group": "Cmmm", "property": "plasma frequency and Fermi velocity", "method": {"name": "r²SCAN+rVV10", "program": "The DFT code and BoltzTraP2 26.3.1", "known_error": "In our tests on 28 metals, its plasma frequencies missed the measured ones by 13% in the median and were mostly too high, most of all in the magnets Fe and FeSn, at 1.7 and 2.6 times the measured."}, "notes": ["The remaining notes are on the crystal's structure and ground state.", "r²SCAN+rVV10 puts Cu's and Ag's filled d levels too high, so such a compound's gap is typically 0.6 to 1.1 eV too narrow, and can close."], "caution": "Some of these results are doubtful; see the notes after them.", "structure": {"cell": {"a": 7.675, "b": 11.576, "c": 7.805}, "sites": [["Cu", "4i", 0, 0.354, 0], ["Pt", "4f", 0.25, 0.25, 0.5], ["Pt", "4k", 0, 0, 0.2497], ["Te", "4g", 0.2454, 0, 0], ["Te", "4h", 0.2395, 0, 0.5], ["Te", "8n", 0, 0.2308, 0.2695]], "relaxed_in": "r²SCAN+rVV10", "starting_structure": "a guess, made by putting other elements into another crystal's structure, and relaxing or resizing it with learned potentials"}, "values": {"plasma_frequency_eV": null, "rms_fermi_velocity_1e5_m_per_s": null, "resistivity_times_mean_free_path_1e-16_ohm_m2": null}, "ground_state": {"method": "r²SCAN+rVV10", "program": "dft", "energy_above_hull_meV_per_atom": 56, "magnetic_order": "none"}, "notes_on_the_results": {"notes": ["The sums over the Fermi surface are at 300 K, without spin–orbit coupling. The plasma frequency is Drude's, unscreened. All electrons are taken to have one mean free path λ, which isn't calculated. Correlations that make electrons heavier are left out. The figures below failed a check, so they are only a guide, and aren't given as values.", "The plasma frequency is 2.73 eV along b, 1.73 along a and 1.33 along c, with a root mean square of 2.02. The root-mean-square velocity is 3.60 × 10⁵ m/s. On their own k-mesh, these sums have 0.30 states per eV and atom at the Fermi level.", "The resistivity times λ is 32.9 × 10⁻¹⁶ Ω m² along b, 59.1 along a and 104 along c, with a harmonic mean of 52.7.", "These figures fail our check of the slopes at some points, where the interpolated ones are about 7% too shallow."]}, "run_times": {"this_property": ["r²SCAN+rVV10 single point with band energies, 31 runs (14 atoms, 128 k-points): from 25 s (bands at 108 k-points) to 2.5 min (bands at 972 k-points) on 16 vCPUs, summing to 40 min.", "BoltzTraP2, band interpolation and Boltzmann transport, 5 runs (14 atoms, 6 bands): from 3 s (46 irreducible k-points) to 20 s (1,827 irreducible k-points) on 4 vCPUs (AMD EPYC), summing to 35 s.", "BoltzTraP2, band interpolation and Boltzmann transport, 2 runs (14 atoms, 6 bands): 72 s (4,860 irreducible k-points) and 13 min (13,949 irreducible k-points) on 32 vCPUs.", "Together these used 19 vCPU-hours."]}}